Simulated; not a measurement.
{"formula": "CaMgP2O7", "space_group": "P-1", "property": "dielectric response", "method": {"name": "r²SCAN perturbation theory, at 0 K", "program": "dft", "known_error": "In our tests against measurements, in r²SCAN, electronic permittivities of main-group and closed-shell compounds were typically 4% too high (65 crystals), and static ones under 20 were 4% off (85, mostly measured at room temperature)."}, "notes": ["The indices and the reflectance, at normal incidence, hold well below the gap and above the vibrations, and the polarisability is by Clausius and Mossotti's relation. A single permittivity is a mean over directions, and the single index and the reflectance follow from the mean electronic permittivity. The principal indices are listed lowest first, and the birefringence is their spread.", "Tensors have x along a and y in the plane of a and b, and a Born tensor is that of the atom at its site's listed position, with a row for each direction of the field. An element's sites are numbered in the structure's order.", "The listed frequencies are harmonic, at Γ and transverse, with each degenerate set given once. Stability away from Γ wasn't calculated.", "The remaining notes are on the crystal's structure and ground state.", "The gap in r²SCAN is typically 20 to 30% too narrow, by our tests."], "structure": {"cell": {"a": 6.437, "b": 6.531, "c": 6.622, "alpha": 66.14, "beta": 87.03, "gamma": 82.52}, "sites": [["Ca", "2i", 0.14, 0.2313, 0.3203], ["Mg", "2i", 0.3512, 0.4017, 0.7251], ["P", "2i", 0.142, 0.7307, 0.2493], ["P", "2i", 0.3709, 0.8615, 0.8276], ["O", "2i", 0.029, 0.3949, 0.7828], ["O", "2i", 0.066, 0.8838, 0.3631], ["O", "2i", 0.2195, 0.8947, 0.0169], ["O", "2i", 0.2716, 0.7066, 0.7534], ["O", "2i", 0.3283, 0.5542, 0.3646], ["O", "2i", 0.3743, 0.1023, 0.6575], ["O", "2i", 0.4158, 0.244, 0.063]], "relaxed_in": "r²SCAN", "starting_structure": "a guess, made by putting other elements into another crystal's structure, and relaxing or resizing it with learned potentials"}, "values": {"static_permittivity": 8.23, "electronic_permittivity": 2.68, "ionic_permittivity": 5.54, "refractive_index": 1.64, "principal_refractive_indices": [1.623, 1.645, 1.647], "birefringence": 0.025, "reflectance_below_the_gap": 0.059, "electronic_polarisability_Å3_per_formula_unit": 10.8, "static_permittivity_tensor": [[8.7, 0.44, 1.69], [0.44, 6.91, 0.27], [1.69, 0.27, 9.08]], "electronic_permittivity_tensor": [[2.67, 0, -0.04], [0, 2.71, 0], [-0.04, 0, 2.68]], "born_charges_e": [{"site": "Ca", "mean": 2.49, "tensor": [[2.46, 0, -0.22], [0.02, 2.64, 0.03], [-0.06, 0.03, 2.38]]}, {"site": "Mg", "mean": 2.26, "tensor": [[2.3, 0.07, 0.18], [-0.01, 2.31, -0.05], [0.09, -0.05, 2.18]]}, {"site": "P1", "mean": 3.47, "tensor": [[3.38, 0.04, -0.32], [-0.14, 3.5, 0.21], [-0.2, -0.18, 3.54]]}, {"site": "P2", "mean": 3.4, "tensor": [[3.42, -0.13, 0.04], [0.1, 3.27, -0.2], [-0.29, 0.2, 3.5]]}, {"site": "O1", "mean": -1.66, "tensor": [[-2.0, -0.42, -0.04], [-0.35, -1.77, -0.01], [-0.04, 0.07, -1.21]]}, {"site": "O2", "mean": -1.7, "tensor": [[-1.32, 0.14, 0.27], [0.13, -2.26, -0.44], [0.21, -0.44, -1.53]]}, {"site": "O3", "mean": -1.77, "tensor": [[-1.51, 0.13, 0.91], [0.17, -1.12, -0.1], [0.95, -0.12, -2.67]]}, {"site": "O4", "mean": -1.59, "tensor": [[-1.55, -0.32, -0.18], [-0.41, -1.97, -0.21], [-0.24, -0.34, -1.25]]}, {"site": "O5", "mean": -1.67, "tensor": [[-1.85, 0.26, -0.22], [0.29, -1.54, 0.23], [-0.27, 0.32, -1.62]]}, {"site": "O6", "mean": -1.61, "tensor": [[-1.24, -0.08, -0.06], [-0.04, -1.83, 0.44], [-0.02, 0.5, -1.75]]}, {"site": "O7", "mean": -1.63, "tensor": [[-2.09, 0.3, -0.35], [0.24, -1.22, 0.09], [-0.13, 0.01, -1.58]]}], "infrared_active_frequencies_cm-1": [122, 131, 163, 188, 216, 229, 250, 254, 283, 291, 299, 337, 365, 369, 413, 441, 490, 536, 549, 551, 562, 610, 737, 946, 1010, 1048, 1071, 1115, 1148, 1175], "permittivity_that_each_adds": [1.45, 0.56, 0.09, 0.22, 0.14, 0.07, 0.18, 0.11, 0.31, 0.4, 0.48, 0.4, 0.01, 0.04, 0.05, 0.01, 0.05, 0.33, 0.03, 0.01, 0.05, 0.02, 0.03, 0.11, 0.06, 0.05, 0.1, 0.05, 0.12, 0.02], "other_optical_frequencies_cm-1": [86, 111, 125, 142, 169, 181, 191, 209, 218, 240, 264, 290, 295, 314, 336, 356, 379, 406, 429, 490, 528, 544, 567, 593, 618, 758, 947, 1034, 1049, 1079, 1100, 1155, 1184], "highest_polar_longitudinal_frequency_cm-1": 1246}, "ground_state": {"method": "r²SCAN", "program": "dft", "energy_above_hull_meV_per_atom": 0, "magnetic_order": "none"}, "notes_on_the_results": {"notes": ["Of the 5.54 that the ions add to the mean permittivity, 1.45 comes from the vibration at 122 cm⁻¹ (kinetic energy 66% Ca and 26% O), 0.56 from that at 131 cm⁻¹ (47% Ca, 36% O and 11% P) and 0.48 from that at 299 cm⁻¹ (63% Mg and 31% O). The polar vibrations' mean frequency, weighted by what each adds and taken over inverse squares, is 181 cm⁻¹.", "The lowest optical vibration's kinetic energy is 77% Ca and 21% O, and the highest one's 59% O and 41% P.", "The structure's symmetry forbids piezoelectricity."]}, "run_times": {"this_property": ["r²SCAN DFPT Γ-point phonons, permittivity and Born charges with their ground state (22 atoms, 48 k-points, further k-points of its own for the field's response): 58 s on 16 vCPUs (AMD EPYC)."]}}